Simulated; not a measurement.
{"film": "amorphous In–Ga–Zn oxide (In:Ga:Zn = 5:1:3)", "defect": "one H in an oxygen vacancy", "series": "Single H atoms in oxygen vacancies in amorphous In–Ga–Zn oxide (In:Ga:Zn = 5:1:3), from site to site", "method": "Plane-wave PAW DFT in our DFT code, at the one k-point (¼, ¼, ¼) and at the film's own fixed lattice. r²SCAN found the structures, with the middle of a smooth cutoff at 330 eV in the searches and then at 540 eV. HSE06, DD-PBE0 and HISS are single points at those structures, at 510 eV. DD-PBE0 has 1/ε∞ = 0.255 of exact exchange, by the film's calculated ε∞, and HISS is a double range-separated hybrid. An even number of electrons was relaxed without spin, and then tested for a lower magnetic state in r²SCAN, but in the hybrids only at saddles with a narrow gap. \"HSE06, relaxed\" is no single point, but has each structure converged again in HSE06. At each charge DFT relaxed starting structures about the site, and for a full shell that stayed there a learned potential proposed more. The lowest form at the site was taken, which needn't be the lowest in the cell. Where hops were searched, it then settled, step by step, into any lower minimum that it reaches with its electrons kept, either over less than 0.2 eV or, if that minimum is no hop away, by a way no higher than its lowest hop. Values are for the settled form unless they say otherwise. Only forms with the H on metal were searched, and a hydroxyl beside trapped electrons may lie lower. Further electrons count as the defect's if a metal within 4.2 Å of the H has a good share of them, so their trap may be a new bond beside it. Some starts at −1 moved metals or an O by 1 to 3 Å to make room for one, and how fast such a form arises is unknown. The learned potential followed up only the first round of those starts, and only where that gave a new or lower form. A hop moves an O or H by over 1.5 Å to another site, or changes what an H is bonded to. It keeps any trapped electrons at every minimum and saddle on its way, and in r²SCAN has a barrier back of at least 0.15 eV. Its barrier is r²SCAN's highest saddle over the start, with no zero-point energy or correction for images. Where it has several, those within 0.1 eV of that one were tested too, and some lower ones, as where its prefactor is large. Its rate adds the waiting time over any of them that lengthens the wait by a quarter or more in some method. An untested one may still be the slowest. A rate is along that one way, and counts no time in any minimum but the start. A hop's end may fall further. A single hop may be undone, so these aren't the activation energies of diffusion. Climbing-image nudged elastic bands (NEBs) ran towards the likeliest neighbouring minima. A saddle was sought at each hump, and any that converged was relaxed down both sides, until saddles, or NEBs with no hump, joined the two ends, or a few rounds had run. The lowest hops found are given, with each sort of end in turn. Rates are from harmonic transition-state theory with quantum modes and no thermal expansion, times Skodje and Truhlar's tunnelling factor for a parabolic barrier. A prefactor is one saddle's rate divided by exp(−barrier/kT), so it includes the zero-point energy, which the barrier leaves out. Every method's rate has r²SCAN's prefactor, in which any other mode within 15 cm⁻¹ of zero counts as 15. The modes are the whole cell's, at the lower cutoff. Structures and charges are r²SCAN's. In, Ga and Zn count as bonded to O within 2.65, 2.35 and 2.5 Å, and to H within 2.45, 2.2 and 2.25. A bond to O is broken or made if it passes that by 0.15 Å on both sides. Coordinates are in Å from the O, the vacant site, the H or the middle of two H.", "film's_making": "The film is modelled by 6 cubic, periodic and stoichiometric cells of 168 atoms, with no surface and no hydrogen of their own. A learned potential cooled each from a melt, at 10 K/ps from 1,900 to 700 K, at no pressure. 2 more of this film's cells were dropped for beginning to crystallise. r²SCAN relaxed the cells to zero pressure, though a cube keeps a shear stress of about 1 GPa, and aged them: it put a vacancy (neutral, and +2) or a proton at each O, or a hydride beside each metal atom, relaxed, undid that and relaxed again, and kept any form that was over 0.04 eV lower with no O–O or metal–metal bond. A wider search can still find lower ones. A sputtered or ALD film isn't made so, and its structure may differ.", "known_errors": "At 34 sites r²SCAN's search was repeated with twice the effort and another seed. Of their 50 lowest barriers, 37 stayed within 0.05 eV. The rest moved by a median of 24%, and three several-fold, mostly as the defect began in another form. At the full cutoff and with opposite finite differences, 12 hops' r²SCAN prefactors moved by 0.08 of a decade (root mean square; 20%), but the harmonic approximation itself wasn't tested. Converged again in cells eight times as large, in r²SCAN at the lower cutoff, 61 barriers moved by 0.10 eV (root mean square; 12% of their mean), and most where the defect rearranges the film widely. Nine more had saddles whose filled level lay over r²SCAN's conduction edge or within 0.3 eV of it, and at least four of those ionised. Even with their electrons kept at the defect, the nine fell by 25% on average (17% in HSE06 at those structures), and two by over 75%. At the same structures, 31 r²SCAN barriers differed in VASP by 0.05 eV (root mean square; 6%). Against the RPA at the same structures, 36 barriers of defects with H were on average 12% lower in r²SCAN, and 7 to 8% in HSE06 and DD-PBE0, while HISS's scattered by 12%. For 24 of bare vacancies, the root mean square difference was 5% in HSE06 and DD-PBE0, 10% in r²SCAN and 14% in HISS.", "lab_check": "We found no measured barrier or rate that is known to be this defect's, so these values are unchecked. Models of films' anneals and transistors' drift that were built on like calculations have missed their tests against measurements.", "cell": {"atoms": "In40 Ga8 Zn24 O96", "side_Å": 12.96, "film's_density_g/cm³": 6.31}, "site": "cell 3, site 114 (In3Zn), an O that was chosen at random, apart from its cell's others", "charges": [{"charge": "+1", "start": {"vacant_O_site_in_the_perfect_film": {"Bader_charge_e": -1.29, "electron's_potential_energy_over_the_mean_at_O_eV": 0.09}, "hydrogen_is": "H on metal", "hydrogen": [{"nearest_O_Å": 2.523, "its_metals": "In at 1.86 Å (5 O), In at 1.96 Å (4 O)", "Bader_charge_e": -0.42}]}, "search": "36 relaxations at neighbouring places, 24 NEBs and 33 saddles", "ionising": "It can give electrons to the conduction band, as it becomes a hydroxyl. In r²SCAN the lowest such way found has its top 0.93 eV over the start. That is only an upper bound, and has no rate, since the band lies well over its true edge at this k-point. That way is lower than any hop that was found at this charge, so in r²SCAN it would probably ionise first.", "hops": [{"hop": "from H on metal to a hydroxyl", "saddles_on_the_way": 1, "H_moves_Å": [2.5], "film's_change": {"furthest_move": "O by 0.95 Å", "move_over_0.5_Å": "2 O and 2 In", "bonds_broken": "4 In–O", "bonds_made": "1 In–O"}, "saddle": {"its_unstable_mode_moves_most": "H", "hydrogen": [{"nearest_O_Å": 1.538, "its_metals": "In at 1.77 Å (3 O)", "Bader_charge_e": -0.02}], "imaginary_wavenumber_cm⁻¹": 970}, "end": {"hydrogen_is": "a hydroxyl", "hydrogen": [{"nearest_O_Å": 0.977, "next_O_Å": 2.44, "between_those_O_Å": 2.99, "nearest_O's_metals": "Zn at 1.98 Å (4 O), In at 2.18 Å (6 O), In at 2.30 Å (5 O)", "Bader_charge_e": 0.54}], "trapped_electrons": {"of_the_highest_filled_level": "In with 3 O has 26% (and gains 0.84 e), In with 5 O has 5% (and gains 0.11 e)", "closest_of_those_metals": "In–In at 3.56 Å, against 3.69 in the perfect film"}}, "end_over_the_start_eV": {"r²SCAN": 0.08, "HSE06": -0.01, "DD-PBE0": 0.02, "HISS": 0.14, "HSE06, relaxed": 0.0}, "barrier's_range_across_methods": {"eV": 0.1, "percent_of_their_mean": 11}, "repeats": [{"method": "Exact exchange with RPA correlation in our DFT code, on r²SCAN's orbitals, with a screening cutoff of 200 eV and at the same k-point and structures. The program warns of so coarse a mesh, but in one InGaZnO₄ cell a 2×2×2 one moved a level and two barriers by under 0.01 eV (about 1% of a barrier).", "barrier_eV": 1.01}], "zero-point_change_eV": -0.02, "rates": {"100 °C": {"prefactor_THz": 7.6, "log10_of_the_rate_per_second": {"r²SCAN": -0.3, "HSE06": 0.2, "DD-PBE0": 0.0, "HISS": -1.2, "HSE06, relaxed": 0.0}, "range_in_decades": 1.4, "H's_rate_over_D's": 2.2}, "250 °C": {"prefactor_THz": 4.9, "log10_of_the_rate_per_second": {"r²SCAN": 3.3, "HSE06": 3.6, "DD-PBE0": 3.5, "HISS": 2.6, "HSE06, relaxed": 3.5}, "range_in_decades": 1.0, "H's_rate_over_D's": 1.7}, "400 °C": {"prefactor_THz": 4.1, "log10_of_the_rate_per_second": {"r²SCAN": 5.3, "HSE06": 5.6, "DD-PBE0": 5.5, "HISS": 4.8, "HSE06, relaxed": 5.5}, "range_in_decades": 0.8, "H's_rate_over_D's": 1.6}}, "notes": ["At the end, in r²SCAN, the highest filled level lies over the conduction edge or within 0.3 eV of it, so in a larger cell the band may take its electrons."]}, {"hop": "from H on metal to a hydroxyl", "saddles_on_the_way": 1, "H_moves_Å": [1.71], "film's_change": {"furthest_move": "Zn by 0.43 Å"}, "saddle": {"its_unstable_mode_moves_most": "H", "hydrogen": [{"nearest_O_Å": 1.354, "next_O_Å": 2.82, "between_those_O_Å": 3.04, "its_metals": "In at 2.07 Å (4 O), In at 2.23 Å (5 O)", "Bader_charge_e": -0.04}], "atoms_within_3.5_Å_of_the_moving_H_xyz": "H 0.00 0.00 0.00; O -1.16 -0.51 -0.48; In 0.17 2.06 -0.14; In 2.05 -0.84 0.25; Zn -0.89 -2.03 0.65; In -0.54 -0.34 -2.48; O 1.24 -1.36 -2.14; O 0.16 1.61 -2.38; O -1.95 2.15 0.36; O 0.88 -2.74 0.64; In -3.14 0.39 -0.46; O 0.07 2.09 2.60; O 3.15 0.67 -1.17", "imaginary_wavenumber_cm⁻¹": 1345}, "end": {"hydrogen_is": "a hydroxyl", "hydrogen": [{"nearest_O_Å": 0.993, "next_O_Å": 2.58, "between_those_O_Å": 2.97, "nearest_O's_metals": "Zn at 1.97 Å (4 O), In at 2.16 Å (5 O), In at 2.21 Å (6 O)", "Bader_charge_e": 0.48}], "trapped_electrons": {"of_the_highest_filled_level": "In with 5 O has 15% (and gains 0.49 e), In with 4 O has 13% (and gains 0.52 e)", "closest_of_those_metals": "In–In at 3.32 Å, against 3.69 in the perfect film"}}, "end_over_the_start_eV": {"r²SCAN": 0.66, "HSE06": 0.61, "DD-PBE0": 0.63, "HISS": 0.86, "HSE06, relaxed": 0.6}, "barrier_eV": {"r²SCAN": 1.09, "HSE06": 1.1, "DD-PBE0": 1.13, "HISS": 1.34, "HSE06, relaxed": 1.11}, "barrier's_range_across_methods": {"eV": 0.25, "percent_of_their_mean": 21}, "zero-point_change_eV": -0.06, "rates": {"100 °C": {"prefactor_THz": 120.0, "log10_of_the_rate_per_second": {"r²SCAN": -0.6, "HSE06": -0.8, "DD-PBE0": -1.1, "HISS": -4.0, "HSE06, relaxed": -0.9}, "range_in_decades": 3.3, "H's_rate_over_D's": 4.0}, "250 °C": {"prefactor_THz": 39.0, "log10_of_the_rate_per_second": {"r²SCAN": 3.1, "HSE06": 3.0, "DD-PBE0": 2.7, "HISS": 0.7, "HSE06, relaxed": 2.9}, "range_in_decades": 2.4, "H's_rate_over_D's": 2.2}, "400 °C": {"prefactor_THz": 26.0, "log10_of_the_rate_per_second": {"r²SCAN": 5.3, "HSE06": 5.1, "DD-PBE0": 5.0, "HISS": 3.4, "HSE06, relaxed": 5.1}, "range_in_decades": 1.9}}}, {"hop": "H moves among the metals", "saddles_on_the_way": 1, "H_moves_Å": [3.92], "film's_change": {"furthest_move": "O by 0.47 Å"}, "saddle": {"its_unstable_mode_moves_most": "H", "hydrogen": [{"nearest_O_Å": 2.306, "its_metals": "Zn at 1.82 Å (4 O), Zn at 2.16 Å (4 O)", "Bader_charge_e": -0.41}], "atoms_within_3.5_Å_of_the_moving_H_xyz": "H 0.00 0.00 0.00; Zn -0.91 -0.14 1.58; Zn -1.27 -0.84 -1.54; O -1.73 -1.49 0.31; O 2.51 -0.51 -0.36; O 0.66 1.08 2.30; O 0.37 -1.94 -1.86; In 0.05 -2.70 0.27; O -0.46 2.85 0.17; In 1.84 -0.44 -2.35; In 2.60 0.65 1.39; O -2.08 1.48 1.78; O -1.41 0.61 -2.82; Ga -0.37 2.60 2.05", "imaginary_wavenumber_cm⁻¹": 356}, "end": {"hydrogen_is": "H on metal", "hydrogen": [{"nearest_O_Å": 2.448, "its_metals": "In at 1.77 Å (5 O), Zn at 1.88 Å (4 O)", "Bader_charge_e": -0.38}]}, "end_over_the_start_eV": {"r²SCAN": 0.75, "HSE06": 0.78, "DD-PBE0": 0.78, "HISS": 0.84, "HSE06, relaxed": 0.79}, "barrier's_range_across_methods": {"eV": 0.33, "percent_of_their_mean": 17}, "zero-point_change_eV": -0.09, "rates": {"100 °C": {"prefactor_THz": 170.0, "log10_of_the_rate_per_second": {"r²SCAN": -10.0, "HSE06": -11.6, "DD-PBE0": -11.7, "HISS": -14.5, "HSE06, relaxed": -11.6}, "range_in_decades": 4.4}, "250 °C": {"prefactor_THz": 110.0, "log10_of_the_rate_per_second": {"r²SCAN": -3.3, "HSE06": -4.4, "DD-PBE0": -4.5, "HISS": -6.4, "HSE06, relaxed": -4.4}, "range_in_decades": 3.2, "H's_rate_over_D's": 1.5}, "400 °C": {"prefactor_THz": 88.0, "log10_of_the_rate_per_second": {"r²SCAN": 0.5, "HSE06": -0.4, "DD-PBE0": -0.5, "HISS": -2.0, "HSE06, relaxed": -0.4}, "range_in_decades": 2.5, "H's_rate_over_D's": 1.4}}}]}], "note_on_the_runs": "A run of rough relaxations has up to four, with the time of all and the steps of the longest.", "run_times": ["rough r²SCAN relaxations of a search, in our DFT code, 9 runs (168 atoms): 386 to 720 s each on 8 vCPUs (AMD EPYC, Intel Xeon).", "rough r²SCAN bands, with their saddles and descents, in our DFT code, 24 runs (168 atoms): 218 to 1,798 s each on 8 vCPUs (AMD EPYC, Intel Xeon).", "r²SCAN saddle search and single point, in our DFT code, 4 runs (168 atoms): 196 to 444 s each on 8 vCPUs (AMD EPYC, Intel Xeon).", "single points in HSE06, DD-PBE0, HISS, with the search for lower states, in our DFT code, 6 runs (168 atoms): 37 to 95 s each on one H200.", "HSE06 saddle search and single point, in our DFT code, 3 runs (168 atoms): 27 to 30 s each on one H200.", "r²SCAN relaxation and single point, in our DFT code, 3 runs (168 atoms): 163 to 233 s each on 8 vCPUs (AMD EPYC, Intel Xeon).", "HSE06 relaxation and single point, in our DFT code, 3 runs (168 atoms): 21 to 22 s each on one H200.", "the whole cell's rough r²SCAN force constants, by finite differences, in our DFT code, 4 runs (168 atoms): 156 to 189 s each on one H200.", "single point with r²SCAN, then the RPA, in our DFT code, 2 runs (168 atoms): 87 to 89 s each on one H200."]}